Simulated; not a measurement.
{"material": "Pm-3m Fe₄N(110) on P3₁21 Te(10-10)", "family": "metals on semiconductors and insulators", "design": {"substrate": "Te", "film": "Fe4N", "fit": 1}, "method": "One abrupt interface between two stoichiometric slabs in vacuum, at 0 K, with the film strained to the substrate. Indices are on the axes of each space group's standard setting. Each crystal was relaxed beforehand in r²SCAN+rVV10 in VASP. The learned potential PET-MAD ranked its faces and endings, and with D3 chose the arrangement, and but for magnetic metals and some other magnets set the film's thinning and inner displacements and each slab's far face, which DFT holds as they are. r²SCAN+rVV10 in our DFT code (PAW, 480 eV, dipole correction) relaxed up to 6 Å on each side of the interface, and the same atoms of each slab alone, for up to three pairs of endings. The values are those of the pair with the highest work of separation less the cost of its two cuts, which is the potential's less what the bare slabs gain in DFT. Band edges are those of the unstrained bulk crystals in HSE06, plus any spin–orbit shift from r²SCAN in VASP, lined up by the atoms' potentials in each slab's middle, and followed to the interface along any field there.", "check_against_measurements": {"summary": "The barriers were compared with published measurements on 249 pairs, whatever face was measured and with a pair's two barriers related by its measured gap, and were 0.45 eV off for electrons and 0.53 for holes (root mean square), with the largest misses on wide gaps. Their differences between two substrates under one metal beat predicting none, though for electrons only narrowly without the gaps of over 5 eV, but those between two metals on one substrate didn't: they were 0.44 eV off against 0.38, though 70% of those measured at 0.2 eV or more had the right sign. The works were compared with those of 62 pairs, mostly from liquid drops on ceramics or glass and then raised by 28% (the median by which the solid metals' calculated surface energies exceed their liquids' measured surface tensions), and were 0.76 J/m² too high on average, most of all on nitrides, SiC and diamond, and their differences were worse than predicting none (1.04 against 0.54 J/m²). The dipole is unchecked. Where two metals' barriers were calculated to differ by 0.65 eV or more, the measured difference was typically a third of that, so a ranking of metals is the calculation's, and may not hold in real contacts. The 25 electron barriers that were calculated at 0.6 eV or less, with 1.5 eV or more for holes, were 0.5 eV too low on average. About a fifth of the library was added after this comparison: most of its magnets, ordered alloys and semimetals, every crystal of over 24 atoms, and those with Pr, Nd or a noble gas. Eleven electron barriers with those metals, seven of them Cr's, were then 0.77 eV off, or 0.43 without Cr on BN, which was 2.2 eV too low. Three more were stopped unfinished.", "properties": {"electron barrier": {"bar": "missed, with an error in a change of substrate of 0.63 eV, against a bar of 0.40 and 1.31 for predicting no change", "least_change_taken_as_resolved": "0.65 eV"}, "hole barrier": {"bar": "missed, with an error in a change of substrate of 0.80 eV, against a bar of 0.40 and 1.71 for predicting no change", "least_change_taken_as_resolved": "0.8 eV"}}, "failed": {"a barrier's change between two metals on one substrate": "an error of 0.44 eV, against a bar of 0.40 and 0.38 for predicting no change", "work of separation": "an error in a change of 1.04 J/m², against a bar of 0.45 and 0.54 for predicting no change"}}, "known_limit": "Against measurements of liquid metals on crystals with a gap, this method's works of separation did worse than predicting no change. They are those of ideal, clean faces, and can be many times the measured ones, above all on diamond, SiC and nitrides.", "warnings": ["r²SCAN often makes a magnetic metal's moments too large, as it may Fe₄N's.", "Nothing tests how far the two crystals would react in time, or whether this interface could be grown. Other faces, endings or oxygen contents can give very different values."], "caution": "Some of these results are doubtful; see the notes after them.", "substrate": {"formula": "Te", "space_group": "P3_121", "lattice_lengths_A": [4.467, 4.467, 5.95], "face": "(10-10)", "cells_in_the_ending": 1, "outer_planes_before_relaxing": "Te, Te at 1.0 Å, Te at 2.1 Å", "hse06_gap_eV": 0.41, "r2scan_rvv10_gap_without_spin_orbit_coupling_eV": 0.34, "spin_orbit_coupling_included": true, "bare_ionisation_energy_eV": 4.7, "bare_electron_affinity_eV": 4.29}, "film": {"formula": "Fe4N", "space_group": "Pm-3m", "lattice_lengths_A": [3.789, 3.789, 3.789], "face": "(110)", "cells_in_the_ending": 1, "outer_planes_before_relaxing": "Fe₂, Fe₂N at 1.3 Å, Fe₂ at 2.7 Å", "on_the_relaxed_bare_face": "each element's outermost atom lies at a depth of 0.0 Å for Fe and 1.1 Å for N", "note": "The lattice lengths are the unstrained crystal's, and the bare levels the strained film's.", "bare_work_function_eV": 3.94}, "fit": "4 cells of Fe₄N(110) on 3 of Te(10-10), with [001] along [1-21-3], in 79.7 Å² and 154 atoms; the film is strained by +2.1% and −3.8% in the plane and +1.0% along its normal", "values": {"electron_barrier_eV": 0.43, "hole_barrier_eV": -0.02, "work_of_separation_J_per_m2": 2.44, "shortest_distance_across_A": 2.65, "interface_dipole_eV": -0.78}, "standard_errors": {"electron_barrier_eV": 0.2, "hole_barrier_eV": 0.2, "interface_dipole_eV": 0.2}, "definitions": {"electron_barrier_eV": "The substrate's conduction edge less the Fermi level.", "hole_barrier_eV": "The Fermi level less the substrate's valence edge.", "work_of_separation_J_per_m2": "The energy to part the interface into two relaxed slabs, with the film still strained.", "shortest_distance_across_A": "The shortest distance between an atom of the substrate and one of the film.", "interface_dipole_eV": "How far joining raises the film's levels against the substrate's, from where a common vacuum level puts them.", "standard_errors": "Rough allowances for tied endings, a field in a slab, charge in r²SCAN's bands or a semimetal's gap on the k-mesh. They aren't statistical, and leave out the method's own error."}, "search": ["the learned potential PET-MAD, with D3's dispersion, relaxed 32 placings of 3 pairs of endings, and has a work of separation of 3.66 J/m² for this one", "Te ends, before relaxing and in one cell of its face, in Te, Te at 1.0 Å, Te at 2.1 Å", "Fe₄N ends, before relaxing and in one cell of its face, in Fe₂, Fe₂N at 1.3 Å, Fe₂ at 2.7 Å", "the potential has no spin, and was given Cr in place of Fe", "in the search, magnetic Fe₄N kept its bulk's structure throughout"], "other_endings": ["in the same DFT with Fe₄N ending in Fe, Fe₂N at 1.3 Å, Fe₂ at 2.7 Å (the cut goes through a plane of Fe₂, and leaves it partly filled, with Fe), which ranks 0.72 J/m² behind: electron barrier 0.30 eV, hole barrier 0.11 eV, dipole −0.91 eV and work of separation 2.09 J/m², with a bare work function of 3.68 eV for Fe₄N and Fe–Te nearest across (its joined cell's furthest atom, of Te, moved 3.61 Å; less sure, for a rearranged joined cell and the start of a reaction or of mixing)", "in the same DFT with Fe₄N ending in Fe₂N, Fe₂ at 1.3 Å, Fe₂N at 2.7 Å, which ranks 1.22 J/m² behind: electron barrier 0.33 eV, hole barrier 0.08 eV, dipole −0.68 eV and work of separation 1.22 J/m², with a bare work function of 3.94 eV for Fe₄N and Fe–Te nearest across (its joined cell's furthest atom, of Te, moved 2.60 Å; less sure, for a rearranged joined cell and the start of a reaction or of mixing)"], "bonding": "shortest distance across 2.65 Å (Fe–Te, the film's atom first); contacts within 1.17 times their covalent radii and 0.7 Å of both atoms' shortest: Fe–Te 40.1 per nm² at 2.65–3.04 Å", "magnetism": ["bulk Fe₄N is ferromagnetic, with 2.7 to 3.1 µB on Fe and 10.9 µB for each formula unit, which came lowest from 6 collinear starts in VASP's r²SCAN before it was relaxed, by 132 meV for each magnetic atom; longer and non-collinear orders weren't tried, and the real crystal's may differ", "in our DFT code's spheres, which differ from VASP's, its magnetic atoms nearest the interface have 2.8 to 2.9 µB on Fe, against 2.9 µB on Fe at the bare face; inside the slab they have 2.4 to 3.1 µB on Fe", "with spins started as in the bulk, the joined cell has 223.4 µB, and its parts 225.6"], "moments_of_the_structures_atoms_bohr_magnetons": [0.0, 0.0, 0.0, 0.0, 0.0, -0.0, 0.0, 0.0, -0.0, 0.0, 0.0, -0.0, 0.0, 0.02, 0.0, 0.0, 0.06, 0.03, 0.0, 0.0, 0.0, 0.0, 0.0, 0.0, 0.0, 0.0, -0.0, 0.0, 0.0, -0.0, 0.01, 0.01, 0.0, 0.0, 0.03, 0.03, 0.0, 0.0, 0.0, 0.0, 0.0, -0.0, 0.0, 0.0, 0.0, 0.0, 0.0, -0.0, 0.01, 0.02, 0.0, -0.01, 0.06, 0.04, 3.24, 2.52, 0.05, 2.53, 2.53, 3.09, 2.47, 0.09, 2.52, 2.52, 3.11, 2.43, 0.07, 2.52, 2.52, 3.1, 2.42, 0.07, 2.52, 2.5, 2.99, 2.63, 0.1, 2.88, 2.84, 3.24, 2.52, 0.05, 2.53, 2.53, 3.09, 2.47, 0.09, 2.52, 2.52, 3.11, 2.42, 0.07, 2.51, 2.51, 3.11, 2.42, 0.07, 2.58, 2.56, 3.0, 2.42, 0.1, 2.77, 2.75, 3.24, 2.52, 0.05, 2.53, 2.53, 3.09, 2.47, 0.09, 2.52, 2.52, 3.11, 2.41, 0.07, 2.51, 2.51, 3.11, 2.42, 0.07, 2.57, 2.57, 3.0, 2.44, 0.1, 2.84, 2.8, 3.24, 2.52, 0.05, 2.53, 2.53, 3.09, 2.47, 0.09, 2.52, 2.52, 3.11, 2.44, 0.07, 2.52, 2.52, 3.11, 2.41, 0.07, 2.52, 2.52, 2.97, 2.61, 0.1, 2.83, 2.78], "structure": {"cell_A": [[4.467, 5.95, 0.0], [-8.933, 5.95, 0.0], [0.0, 0.0, 50.4]], "symbols": "Te Te Te Te Te Te Te Te Te Te Te Te Te Te Te Te Te Te Te Te Te Te Te Te Te Te Te Te Te Te Te Te Te Te Te Te Te Te Te Te Te Te Te Te Te Te Te Te Te Te Te Te Te Te Fe Fe N Fe Fe Fe Fe N Fe Fe Fe Fe N Fe Fe Fe Fe N Fe Fe Fe Fe N Fe Fe Fe Fe N Fe Fe Fe Fe N Fe Fe Fe Fe N Fe Fe Fe Fe N Fe Fe Fe Fe N Fe Fe Fe Fe N Fe Fe Fe Fe N Fe Fe Fe Fe N Fe Fe Fe Fe N Fe Fe Fe Fe N Fe Fe Fe Fe N Fe Fe Fe Fe N Fe Fe Fe Fe N Fe Fe Fe Fe N Fe Fe Fe Fe N Fe Fe", "substrate_atoms": 54, "positions_from_the_learned_potential_A": [[-1.72, 5.84, 7.52], [-3.4, 7.85, 8.44], [-1.65, 9.83, 9.55], [-3.89, 5.94, 11.44], [-1.18, 7.93, 12.46], [-3.87, 9.92, 13.48], [-1.64, 5.95, 15.3], [-3.42, 7.93, 16.32], [-1.64, 9.92, 17.35], [-3.87, 5.95, 19.17], [-1.18, 7.93, 20.19], [-3.87, 9.92, 21.22], [-1.64, 5.95, 23.03], [-3.42, 7.93, 24.06], [-5.68, 4.47, 25.32], [-4.26, 6.73, 26.39], [-1.53, 7.09, 29.15], [-6.97, 6.14, 29.23], [-6.18, 5.84, 7.52], [1.07, 1.9, 8.44], [2.82, 3.88, 9.55], [-8.36, 5.94, 11.44], [-5.65, 7.93, 12.46], [0.59, 3.97, 13.48], [-6.11, 5.95, 15.3], [1.05, 1.98, 16.32], [2.83, 3.97, 17.35], [-8.34, 5.95, 19.17], [-5.65, 7.93, 20.19], [0.59, 3.97, 21.22], [-6.11, 5.95, 23.03], [1.05, 1.98, 24.06], [3.23, 4.45, 25.32], [0.1, 0.83, 26.38], [-4.31, 8.88, 29.29], [1.89, 4.67, 29.13], [2.75, 5.84, 7.52], [1.07, 7.85, 8.44], [-1.65, 3.88, 9.55], [0.57, 5.94, 11.44], [-1.18, 1.98, 12.46], [-3.87, 3.97, 13.48], [2.83, 5.95, 15.3], [1.05, 7.93, 16.32], [-1.64, 3.97, 17.35], [0.59, 5.95, 19.17], [-1.18, 1.98, 20.19], [-3.87, 3.97, 21.22], [2.83, 5.95, 23.03], [1.05, 7.93, 24.06], [-1.21, 4.5, 25.36], [0.25, 6.76, 26.44], [-1.69, 2.75, 29.21], [-4.31, 4.47, 29.16], [0.14, 5.93, 42.88], [-2.1, 7.41, 42.88], [-0.98, 8.9, 42.88], [2.37, 6.67, 41.52], [0.14, 8.16, 41.52], [-2.1, 7.41, 40.17], [0.14, 5.93, 40.17], [1.25, 7.41, 40.17], [0.14, 8.16, 38.82], [2.37, 6.67, 38.82], [0.14, 5.93, 37.47], [-2.1, 7.41, 37.47], [-0.98, 8.9, 37.47], [2.37, 6.67, 36.11], [0.14, 8.16, 36.11], [-2.1, 7.41, 34.76], [0.14, 5.93, 34.76], [1.25, 7.41, 34.76], [0.14, 8.16, 33.41], [2.37, 6.67, 33.41], [0.14, 5.93, 32.06], [-2.1, 7.41, 32.06], [-0.98, 8.9, 32.06], [2.37, 6.67, 30.7], [0.14, 8.16, 30.7], [-4.33, 8.9, 42.88], [2.37, 4.44, 42.88], [3.49, 5.93, 42.88], [-2.1, 9.64, 41.52], [-4.33, 11.13, 41.52], [2.37, 4.44, 40.17], [-4.33, 8.9, 40.17], [-3.21, 10.39, 40.17], [-4.33, 11.13, 38.82], [-2.1, 9.64, 38.82], [-4.33, 8.9, 37.47], [2.37, 4.44, 37.47], [3.49, 5.93, 37.47], [-2.1, 9.64, 36.11], [-4.33, 11.13, 36.11], [2.37, 4.44, 34.76], [-4.33, 8.9, 34.76], [-3.21, 10.39, 34.76], [-4.33, 11.13, 33.41], [-2.1, 9.64, 33.41], [-4.33, 8.9, 32.06], [2.37, 4.44, 32.06], [3.49, 5.93, 32.06], [-2.1, 9.64, 30.7], [-4.33, 11.13, 30.7], [-2.1, 2.95, 42.88], [-4.33, 4.44, 42.88], [-3.21, 5.93, 42.88], [0.14, 3.69, 41.52], [-2.1, 5.18, 41.52], [-4.33, 4.44, 40.17], [-2.1, 2.95, 40.17], [-0.98, 4.44, 40.17], [-2.1, 5.18, 38.82], [0.14, 3.69, 38.82], [-2.1, 2.95, 37.47], [-4.33, 4.44, 37.47], [-3.21, 5.93, 37.47], [0.14, 3.69, 36.11], [-2.1, 5.18, 36.11], [-4.33, 4.44, 34.76], [-2.1, 2.95, 34.76], [-0.98, 4.44, 34.76], [-2.1, 5.18, 33.41], [0.14, 3.69, 33.41], [-2.1, 2.95, 32.06], [-4.33, 4.44, 32.06], [-3.21, 5.93, 32.06], [0.14, 3.69, 30.7], [-2.1, 5.18, 30.7], [-6.56, 5.93, 42.88], [0.14, 1.46, 42.88], [1.25, 2.95, 42.88], [-4.33, 6.67, 41.52], [-6.56, 8.16, 41.52], [0.14, 1.46, 40.17], [-6.56, 5.93, 40.17], [-5.45, 7.41, 40.17], [-6.56, 8.16, 38.82], [-4.33, 6.67, 38.82], [-6.56, 5.93, 37.47], [0.14, 1.46, 37.47], [1.25, 2.95, 37.47], [-4.33, 6.67, 36.11], [-6.56, 8.16, 36.11], [0.14, 1.46, 34.76], [-6.56, 5.93, 34.76], [-5.45, 7.41, 34.76], [-6.56, 8.16, 33.41], [-4.33, 6.67, 33.41], [-6.56, 5.93, 32.06], [0.14, 1.46, 32.06], [1.25, 2.95, 32.06], [-4.33, 6.67, 30.7], [-6.56, 8.16, 30.7]], "relaxed_positions_A": [[-1.72, 5.84, 7.52], [-3.4, 7.85, 8.44], [-1.65, 9.83, 9.55], [-3.89, 5.94, 11.44], [-1.18, 7.93, 12.46], [-3.87, 9.92, 13.48], [-1.64, 5.95, 15.3], [-3.42, 7.93, 16.32], [-1.64, 9.92, 17.35], [-3.87, 5.95, 19.17], [-1.18, 7.93, 20.19], [-3.87, 9.92, 21.22], [-1.64, 5.95, 23.03], [-3.42, 7.93, 24.06], [-5.74, 4.37, 25.2], [-4.09, 6.62, 26.34], [-0.69, 6.35, 29.61], [-7.32, 6.34, 29.65], [-6.18, 5.84, 7.52], [1.07, 1.9, 8.44], [2.82, 3.88, 9.55], [-8.36, 5.94, 11.44], [-5.65, 7.93, 12.46], [0.59, 3.97, 13.48], [-6.11, 5.95, 15.3], [1.05, 1.98, 16.32], [2.83, 3.97, 17.35], [-8.34, 5.95, 19.17], [-5.65, 7.93, 20.19], [0.59, 3.97, 21.22], [-6.11, 5.95, 23.03], [1.05, 1.98, 24.06], [3.14, 4.37, 25.2], [0.28, 0.76, 26.33], [-3.73, 8.38, 29.59], [2.29, 4.38, 28.88], [2.75, 5.84, 7.52], [1.07, 7.85, 8.44], [-1.65, 3.88, 9.55], [0.57, 5.94, 11.44], [-1.18, 1.98, 12.46], [-3.87, 3.97, 13.48], [2.83, 5.95, 15.3], [1.05, 7.93, 16.32], [-1.64, 3.97, 17.35], [0.59, 5.95, 19.17], [-1.18, 1.98, 20.19], [-3.87, 3.97, 21.22], [2.83, 5.95, 23.03], [1.05, 7.93, 24.06], [-1.29, 4.38, 25.22], [0.37, 6.71, 26.36], [-1.52, 2.42, 29.55], [-4.5, 4.41, 28.94], [0.09, 5.85, 43.0], [-2.14, 7.34, 43.0], [-1.03, 8.83, 43.0], [2.32, 6.6, 41.65], [0.09, 8.08, 41.65], [-2.14, 7.34, 40.3], [0.09, 5.85, 40.3], [1.21, 7.34, 40.3], [0.09, 8.08, 38.94], [2.32, 6.6, 38.94], [0.09, 5.85, 37.59], [-2.14, 7.34, 37.59], [-1.03, 8.83, 37.59], [2.32, 6.6, 36.24], [0.09, 8.08, 36.24], [-2.13, 7.33, 34.87], [0.1, 5.82, 34.89], [1.2, 7.34, 34.88], [0.05, 8.05, 33.53], [2.35, 6.64, 33.52], [-0.03, 5.88, 32.29], [-2.16, 7.34, 31.94], [-1.0, 8.82, 32.11], [1.84, 6.29, 30.79], [0.5, 8.41, 30.8], [-4.38, 8.83, 43.0], [2.32, 4.36, 43.0], [3.44, 5.85, 43.0], [-2.14, 9.57, 41.65], [-4.38, 11.06, 41.65], [2.32, 4.36, 40.3], [-4.38, 8.83, 40.3], [-3.26, 10.31, 40.3], [-4.38, 11.06, 38.94], [-2.14, 9.57, 38.94], [-4.38, 8.83, 37.59], [2.32, 4.36, 37.59], [3.44, 5.85, 37.59], [-2.14, 9.57, 36.24], [-4.38, 11.06, 36.24], [2.32, 4.36, 34.92], [-4.39, 8.84, 34.91], [-3.27, 10.31, 34.87], [-4.39, 11.11, 33.5], [-2.17, 9.48, 33.51], [-4.32, 8.82, 32.29], [2.27, 4.4, 32.37], [3.38, 5.87, 32.09], [-2.05, 9.99, 30.85], [-4.61, 10.65, 30.78], [-2.14, 2.88, 43.0], [-4.38, 4.36, 43.0], [-3.26, 5.85, 43.0], [0.09, 3.62, 41.65], [-2.14, 5.11, 41.65], [-4.38, 4.36, 40.3], [-2.14, 2.88, 40.3], [-1.03, 4.36, 40.3], [-2.14, 5.11, 38.94], [0.09, 3.62, 38.94], [-2.14, 2.88, 37.59], [-4.38, 4.36, 37.59], [-3.26, 5.85, 37.59], [0.09, 3.62, 36.24], [-2.14, 5.11, 36.24], [-4.38, 4.36, 34.93], [-2.15, 2.89, 34.89], [-1.03, 4.36, 34.87], [-2.14, 5.16, 33.5], [0.07, 3.54, 33.49], [-2.08, 2.85, 32.27], [-4.42, 4.38, 32.4], [-3.31, 5.85, 32.11], [0.2, 4.04, 30.78], [-2.39, 4.68, 30.77], [-6.61, 5.85, 43.0], [0.09, 1.39, 43.0], [1.21, 2.88, 43.0], [-4.38, 6.6, 41.65], [-6.61, 8.08, 41.65], [0.09, 1.39, 40.3], [-6.61, 5.85, 40.3], [-5.49, 7.34, 40.3], [-6.61, 8.08, 38.94], [-4.38, 6.6, 38.94], [-6.61, 5.85, 37.59], [0.09, 1.39, 37.59], [1.21, 2.88, 37.59], [-4.38, 6.6, 36.24], [-6.61, 8.08, 36.24], [0.1, 1.38, 34.85], [-6.6, 5.83, 34.89], [-5.5, 7.34, 34.88], [-6.64, 8.07, 33.52], [-4.33, 6.64, 33.54], [-6.74, 5.9, 32.32], [0.08, 1.39, 31.93], [1.24, 2.88, 32.08], [-4.85, 6.35, 30.87], [-6.2, 8.46, 30.77]], "largest_force_eV_per_A": 0.075}, "notes_on_the_results": {"warnings": ["The Fermi level has reached r²SCAN's own valence band, whose carriers hold it back, so the barriers are less sure. The edges are read just behind the relaxed atoms.", "A negative barrier's size isn't reliable, since the edges were corrected after the charge had settled, and the k-mesh misses the band's extremum. It means that there is little or no barrier, and that the other is about the gap.", "The joined cell has rearranged, moving an atom of Te in Te by 2.7 Å, and another search could end elsewhere.", "The crystals have begun to react or mix, and the values include that. These atoms have lost at least half of their shortest bonds to their own crystal, and are bonded to the other: 1 Te of Te (from Te to Fe)."]}, "run_times": ["structure search with the learned potential PET-MAD and D3 (154 atoms): 353 s on 16 vCPUs (Intel Xeon).", "r²SCAN+rVV10 potentials and edges of a bulk crystal in our DFT code (3 atoms): 4 s on 16 vCPUs (AMD EPYC).", "HSE06 band edges of a bulk crystal in our DFT code (3 atoms): 7 s on 16 vCPUs (AMD EPYC).", "r²SCAN+rVV10 relaxation of a slab in our DFT code, 12 runs (54 to 154 atoms): 146 to 4,025 s each on 16 vCPUs (Intel Xeon).", "r²SCAN+rVV10 single point of a slab in our DFT code, 6 runs (100 to 154 atoms): 276 to 1,093 s each on 60 vCPUs (AMD EPYC, Intel Xeon).", "r²SCAN+rVV10 single point of a slab in our DFT code (54 atoms): 186 s on 16 vCPUs (Intel Xeon)."]}